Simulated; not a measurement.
{"formula": "TaSe2I2", "space_group": "C2/m", "property": "orbital make-up of the electronic states", "method": {"name": "r²SCAN+rVV10, with Löwdin's projections of the states", "program": "our DFT code", "known_error": "In our tests on 61 crystals, our DFT code and VASP agreed within 0.05 eV on a centre and 1 point on a share nine times in ten, but another choice of orbitals often changes a share by 10 to 60% of itself, and typically moves a centre by 0.1 eV, or by 0.3 for an early metal's d and 0.7 for a metal's p."}, "notes": ["Our DFT code projects the states on free atoms' orbitals, made orthogonal by Löwdin's method, and our own script averages over energy, so counts and shares are approximate.", "A shell's centre is the mean energy of the middle 80% of its filled states, over all its element's atoms, and its marks are the means around their 10% and 90% points. Its count includes its share of the bonds, so a formally empty shell has one too.", "Energies are from the valence-band top, and states are counted down to −17 eV. A shell may have gaps between its marks, so its centre is a mean and needn't be a level. Weight in a distant band can pull a mark far out, and the centre too.", "The shares of the highest filled and the lowest empty state are means over any states that are degenerate with them. Those within 0.3 eV can differ, since a flatter band nearby can outweigh that state.", "The rest of the states lies in shells that aren't named, such as most elements' outer s, or in no orbital, as between the atoms. Most metals' empty p shells aren't projected on, so their neighbours' counts and shares take in part of that weight.", "These states are calculated without spin–orbit coupling, which would split I 5p, Se 4p and Ta 5d."], "caution": "The crystal's structure or ground state is in some doubt; see the notes after the results.", "values": {"filled_shells": {"Ta 5d": {"electrons_per_atom": 3.9, "centre_eV": null, "lower_mark_eV": null, "upper_mark_eV": -0.3}, "Se 4p": {"electrons_per_atom": 4.1, "centre_eV": -3.89, "lower_mark_eV": null, "upper_mark_eV": -1.4}, "I 5p": {"electrons_per_atom": 5.2, "centre_eV": -2.71, "lower_mark_eV": -4.8, "upper_mark_eV": -1.1}}, "shares_within_0.3_eV_of_the_valence_band_top_percent": {"Ta 5d": 63, "I 5p": 21, "Se 4p": 13, "the rest": 3}, "shares_within_0.3_eV_of_the_conduction_band_bottom_percent": {"Se 4p": 72, "Ta 5d": 16, "I 5p": 3, "the rest": 9}, "shares_of_the_highest_filled_state_percent": {"Ta 5d": 62, "I 5p": 25, "Se 4p": 11, "the rest": 2}, "shares_of_the_lowest_empty_state_percent": {"Se 4p": 69, "Ta 5d": 21, "I 5p": 1, "the rest": 8}}, "structure": {"cell": {"a": 7.151, "b": 12.007, "c": 7.459, "beta": 110.01}, "sites": [["Ta", "4g", 0, 0.1204, 0], ["Se", "4i", 0.1273, 0, 0.3138], ["Se", "4i", 0.3232, 0, 0.1249], ["I", "8j", 0.2342, 0.2044, 0.7652]], "relaxed_in": "r²SCAN+rVV10", "starting_structure": "a guess, made by putting other elements into another crystal's structure, and relaxing or resizing it with learned potentials"}, "ground_state": {"method": "r²SCAN+rVV10", "program": "our DFT code", "energy_above_hull_meV_per_atom": 33, "magnetic_order": "none"}, "notes_on_the_results": {"notes": ["Part of Ta 5d lies far down, among the s bands, which pull its lower mark down to −8.6 eV, and can pull its centre too, which comes out at −2.86 eV, so neither is given as a value.", "Part of Se 4p lies far down, among the s bands, which pull its lower mark down to −6.7 eV, so that isn't given as a value.", "The remaining notes are on the crystal's structure and ground state.", "At its size, the gap in r²SCAN+rVV10 is typically 20 to 40% too narrow, by our tests, and can be under half the real one."]}, "run_times": {"this_property": ["Our DFT code, r²SCAN+rVV10 single point with density of states (10 atoms, 100 k-points, 800-point k-mesh for the density of states): 66 s on 16 vCPUs (Intel Xeon)."]}}